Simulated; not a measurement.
{"formula": "Ra3Si4P6", "space_group": "P2_1/m", "property": "electric field gradients and quadrupole couplings", "method": {"name": "r²SCAN+rVV10", "program": "dft", "known_error": "In our tests on 74 crystals, 83 quadrupole couplings of various elements lay typically 10% from the measured ones, and within 25% four times in five, though small ones can be far off."}, "notes": ["The gradients are for atoms at rest. Vzz is the tensor's principal value of largest size. A site's number counts its element's sites in the structure's order.", "The values leave out spin–orbit coupling.", "The remaining notes are on the crystal's structure and ground state.", "Nearly all the compounds of Ra from which the hull is built are copies of like elements' compounds, so a missing competing phase is likelier than usual."], "caution": "Some of these results are doubtful; see the notes after them.", "values": {"sites": {"Ra1": {"Vzz_1e21_V_per_m2": 18.5, "asymmetry": 0.47}, "Ra2": {"Vzz_1e21_V_per_m2": 23.8, "asymmetry": 0.18}, "Ra3": {"Vzz_1e21_V_per_m2": 18.6, "asymmetry": 0.24}, "Si1": {"Vzz_1e21_V_per_m2": -1.03, "asymmetry": 0.94}, "Si2": {"Vzz_1e21_V_per_m2": -0.94, "asymmetry": 0.95}, "Si3": {"Vzz_1e21_V_per_m2": -1.34, "asymmetry": 0.4}, "P1": {"Vzz_1e21_V_per_m2": 7.22, "asymmetry": 0.69, "Vzz_axis": "along a"}, "P2": {"Vzz_1e21_V_per_m2": 7.15, "asymmetry": 0.92, "Vzz_axis": "along a"}, "P3": {"Vzz_1e21_V_per_m2": -6.66, "asymmetry": 0.66, "Vzz_axis": "at 89° to its shortest bond (to Si)"}, "P4": {"Vzz_1e21_V_per_m2": -6.66, "asymmetry": 0.67, "Vzz_axis": "at 89° to its shortest bond (to Si)"}}}, "structure": {"cell": {"a": 7.595, "b": 7.399, "c": 11.78, "beta": 99.25}, "sites": [["Ra", "2e", 0.001, 0.25, 0.0029], ["Ra", "2e", 0.4113, 0.25, 0.6453], ["Ra", "2e", 0.9087, 0.25, 0.6365], ["Si", "2e", 0.3236, 0.25, 0.2944], ["Si", "2e", 0.8238, 0.25, 0.2941], ["Si", "4f", 0.4776, 0.5793, 0.9111], ["P", "2e", 0.1017, 0.25, 0.4071], ["P", "2e", 0.6026, 0.25, 0.4095], ["P", "4f", 0.2053, 0.5043, 0.819], ["P", "4f", 0.2961, 0.0043, 0.1814]], "relaxed_in": "r²SCAN+rVV10", "starting_structure": "a guess, made by putting other elements into another crystal's structure, with its cell estimated from like compounds, by learned potentials and a fit to DFT's volumes"}, "ground_state": {"method": "r²SCAN+rVV10", "program": "dft", "energy_above_hull_meV_per_atom": 0, "magnetic_order": "none"}, "notes_on_the_results": {"notes": ["By Löwdin's projections, P1's p orbital along the axis of Vzz holds 1.08 electrons, and the two across it 1.42 each on average; P2's p orbital along the axis of Vzz holds 1.09 electrons, and the two across it 1.41 each on average; P4's p orbital along the axis of Vzz holds 1.49 electrons, and the two across it 1.18 each on average. These counts move charge from anions to cations, so they compare only between sites with like neighbours, and to about 0.03 electron. In our tests such counts followed large changes of a gradient, but not always those of about 10%.", "We haven't compared a gradient at Ra1, Ra2 and Ra3 with measurement, so the known error doesn't cover it.", "Where the asymmetry is near 1, Vzz's sign and axis say little.", "The remaining notes are on the crystal's structure and ground state.", "At its size, the gap in r²SCAN+rVV10 is typically 20 to 40% too narrow, by our tests, and can be under half the real one."]}, "run_times": {"this_property": ["r²SCAN+rVV10 single point with electric field gradients (26 atoms, 60 k-points): 32 s on 16 vCPUs (Intel Xeon).", "r²SCAN+rVV10 single point (26 atoms, 60 k-points): 44 s on 16 vCPUs (Intel Xeon).", "Together these used 20 vCPU-minutes."]}}